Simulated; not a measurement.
{"title": "Diffusion of W through CoSi₂, as an interstitial", "series": ["Guests in CoSi₂, between the sites", "W in silicides, between the sites"], "method": "Plane-wave PAW DFT in our DFT code, in a neutral periodic cell of the ideal crystal, of fixed size, at 0 K, with no zero-point energy or spin–orbit coupling. The learned potential PET-OMat-S 1.0 proposed starting structures, and gives none of the values. r²SCAN relaxed them with quicker settings: a 2×2×2 k-mesh, a smearing of 0.2 eV, coarser grids, larger cores for a host's late metals, and plane waves that fade out around 390 eV. r²SCAN's energies are single points at those structures, on a 5×5×5 mesh (interpolated from a coarser one) with that cutoff at 510 eV and a search for lower electronic and magnetic states, and are extrapolated from a smearing of 0.1 eV to none. PBEsol, RPBE and optB86b-vdW gave single points on the coarse mesh, with spin only where r²SCAN has moments and with those structures stretched to each one's own lattice, and take r²SCAN's correction for the mesh.", "search": "The potential found 28 forms and tried 100 paths between them. r²SCAN then made 20 relaxations, screened the saddles that could matter by single points, and made 4 climbing-image elastic bands, from bent starts. No saddle's vibrations were calculated. The search lets the guest push out a host atom that stays near, but adds no other defect to the ideal crystal. This is diffusion through the perfect lattice, while in a real film grain boundaries are often much faster.", "definitions": "The migration barrier is the highest saddle of the lowest path found on which the guest can travel without end, over the defect's lowest form. The highest saddle over the guest's own element is the solution energy plus the barrier. The guest comes from body-centred cubic W. A relaxation volume is by how much the defect would swell a free crystal, and directions are on the conventional cell's three axes.", "known_errors": "Interstitials' barriers in compounds haven't been checked against measurements. In tests, a final mesh 1.6 times as dense moved 9 barriers by 0.01 eV on average (0.4% of their size, and 0.03 eV at most), and 21 vacancies' formation energies by 0.03 eV on average (1.4% of their size, and 0.13 eV at most). Cells of twice the size moved 14 barriers by 0.09 eV on average (3.0% of their size, and 0.39 eV at most), and 12 vacancies' formation energies by 0.07 eV on average (2.3% of their size, and 0.29 eV at most). VASP in our DFT code's place moved 7 barriers by 0.01 eV on average (0.3% of their size, and 0.02 eV at most), and 4 vacancies' formation energies by 0.01 eV on average (0.3% of their size, and 0.02 eV at most). The search can miss a lower path or form. Of 53 routes that a test searched again, twice as hard and with other potentials, 4 ended with a saddle or a resting form over 0.1 eV lower, and 2 with one that much higher, by up to 23% of the barrier. ", "host": {"name": "CoSi₂", "structure": "fluorite", "space_group": "Fm-3m (225)", "r²SCAN lattice constants, Å": [5.316, 5.316, 5.316], "r²SCAN bulk modulus, GPa": 197, "supercell": "192 sites, at least 15.04 Å from their images", "formation energy, eV per atom": {"r²SCAN": -0.41, "PBEsol": -0.58, "RPBE": -0.41, "optB86b-vdW": -0.45}, "r²SCAN mean Bader charges, e": {"Co": -1.16, "Si": 0.58}, "r²SCAN chemical potentials, in eV from the pure elements'": {"Co-rich": {"Co": 0.0, "Si": -0.62}, "Si-rich": {"Co": -1.23, "Si": 0.0}}}, "values": {"migration barrier, eV": {"r²SCAN": 3.15, "PBEsol": 3.04, "RPBE": 2.92, "optB86b-vdW": 2.99}, "solution energy, eV": {"r²SCAN": 0.81, "PBEsol": 0.71, "RPBE": 0.75, "optB86b-vdW": 0.86}, "highest saddle over the guest's own element, eV": {"r²SCAN": 3.97, "PBEsol": 3.75, "RPBE": 3.66, "optB86b-vdW": 3.84}, "directions": "That barrier is for travel in all three dimensions.", "agreement": "r²SCAN, PBEsol, RPBE and optB86b-vdW put the migration barrier from 2.92 to 3.15 eV, a spread of 7% of r²SCAN's value."}, "rates": {"about": "Each is log₁₀ of a rate in s⁻¹, as ν exp(−E/kT) with that functional's energy. ν is 3.1 THz, the frequency in a sine-shaped well of the limiting hop's r²SCAN height, length and mass. That leaves out the entropy and the number of equivalent hops, which can add two or more decades, and an error of 0.1 eV is 0.75 decades at 400 °C.", "one interstitial's passages over the highest saddle": {"100 °C": {"r²SCAN": -30.1, "PBEsol": -28.5, "RPBE": -26.9, "optB86b-vdW": -27.9}, "400 °C": {"r²SCAN": -11.1, "PBEsol": -10.2, "RPBE": -9.4, "optB86b-vdW": -9.9}, "800 °C": {"r²SCAN": -2.3, "PBEsol": -1.8, "RPBE": -1.2, "optB86b-vdW": -1.5}}}, "the lowest form, in r²SCAN": {"form": "The guest lies off the sites, 2.3 Å from the nearest.", "guest's nearest atoms' distances, Å": {"Si": [2.48, 2.49, 2.49, 2.49, 2.49, 2.49, 2.49, 2.49], "Co": [2.64, 2.64, 2.64, 2.64, 2.64, 2.64]}, "guest's Bader charge, e": 0.33, "guest's Bader volume, Å³": 12.9, "guest's moment, μB": 0.0, "relaxation volume, Å³": 14.1, "atoms around the guest (x y z from it, Å)": "Si -1.43 -1.43 -1.43; Si 1.43 -1.44 -1.44; Si -1.44 -1.44 1.43; Si 1.44 -1.43 1.44; Si 1.43 1.44 1.43; Si -1.43 1.44 1.44; Si -1.44 1.43 -1.44; Si 1.44 1.44 -1.43; Co 0.00 -2.64 0.00; Co 0.00 0.00 -2.64; Co 0.00 0.00 2.64; Co 2.64 0.00 0.00; Co -2.64 0.00 0.00; Co 0.00 2.64 0.00"}, "the highest saddle, in r²SCAN": {"on a hop in which": "the guest moves 2.01 Å", "guest's nearest atoms' distances, Å": {"Si": [2.35, 2.35, 2.36, 2.36, 3.05], "Co": [2.81, 2.82, 2.84, 2.84, 2.98]}, "guest's Bader charge, e": 0.01, "guest's Bader volume, Å³": 17.0, "guest's moment, μB": 0.0, "relaxation volume, Å³": 15.3, "atoms around the guest (x y z from it, Å)": "Si 1.65 0.20 -1.66; Si 1.65 0.21 1.66; Si -1.62 0.11 1.71; Si -1.63 0.11 -1.70; Co 2.62 -1.01 0.00; Co -2.63 -1.01 0.00; Co 0.02 -1.04 -2.64; Co 0.02 -1.04 2.64; Co -2.54 1.55 0.00; Si 1.32 -2.42 -1.32; Si 1.32 -2.42 1.33; Si -1.33 -2.44 -1.33; Si -1.33 -2.44 1.34; Si 1.32 2.73 -1.32; Si 1.33 2.74 1.34"}, "path": {"about": "Energies here are r²SCAN's with the quicker settings, over form A, which is the lowest with the final ones. These hops can be repeated without end, and each round advances the guest by 1.88 Å along [0 1 -1] on average.", "forms": {"A": {"energy, eV": 0.0, "form": "The guest lies off the sites, 2.3 Å from the nearest."}, "B": {"energy, eV": 1.66, "form": "The guest lies off the sites, 2.26 Å from the nearest. Empty or shared site: Co (2.6 Å from the guest). An atom of Co (3.8 Å from the guest) lies off the sites, 2.36 Å from an atom of Si."}, "C": {"energy, eV": 1.82, "form": "The guest is on a site of Co, 0.61 Å from its centre. An atom of Co (2.8 Å from the guest) lies off the sites, 2.39 Å from an atom of Si."}}, "hops": [{"from": "A", "to": "B", "in which": "an atom of Co moves 2.63 Å", "top, eV": 2.39}, {"from": "B", "to": "C", "in which": "the guest moves 2.01 Å", "top, eV": 3.11}, {"from": "C", "to": "C", "in which": "the guest moves 0.88 Å", "top, eV": 1.94}, {"from": "C", "to": "B", "in which": "the guest moves 2.01 Å", "top, eV": 3.11}, {"from": "B", "to": "A", "in which": "an atom of Co moves 2.63 Å", "top, eV": 2.39}]}, "run_times": ["r²SCAN relaxation of the perfect supercell, in our DFT code (192 atoms): 121 s on 16 vCPUs (AMD EPYC).", "r²SCAN single points at the full cutoff, on the fine mesh with a search for lower electronic states, and on the coarse mesh, in our DFT code, 3 runs (192 to 193 atoms): 859 to 1,147 s each on 32 vCPUs (AMD EPYC, Intel Xeon).", "single points in PBEsol, RPBE, optB86b-vdW, in our DFT code, 2 runs (192 to 193 atoms): 211 to 805 s each on 8 vCPUs (AMD EPYC).", "relaxations of a reference crystal or molecule in each functional, in our DFT code, 8 runs (1 to 8 atoms): 6 to 29 s each on 8 vCPUs (AMD EPYC).", "a search for forms and paths with the learned potential PET-OMat-S 1.0, which only proposes structures, 2 runs (193 atoms): 1,770 to 2,107 s each on 8 vCPUs (AMD EPYC).", "a stretch of the search for the lowest path, which is many r²SCAN relaxations and elastic bands, in our DFT code, 5 runs (193 atoms): 1,448 to 5,504 s each on 16 vCPUs (AMD EPYC, Intel Xeon)."]}